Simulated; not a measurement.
{"property": "wetting of a surface by a metal: the energies of its first pseudomorphic layers", "metal": "Zn", "substrate": "Zr(0001)", "series": ["Whole layers on Zr(0001), by the metal", "Whole layers of Zn, by the substrate"], "slab": "The slab was cut from the bulk crystal, and its lowest 2 atoms are held. Its cell has 8 atoms.", "method": "Plane-wave PAW DFT, with a dipole correction, a 15×15 k-mesh and 0.15 eV of Gaussian smearing, from which the energies are extrapolated to none. r²SCAN+rVV10 (cutoff 450 eV) chose the structures. PBEsol (420 eV), rev-vdW-DF2 (420 eV) and RPBE (420 eV) relaxed those again wherever they give a value, with no wider search. Each of these has its own lattice constant, with r²SCAN+rVV10's c/a. In the DFT code each final energy had a search for lower electronic states with collinear spins, which doesn't try every magnetic order. There is no spin–orbit, zero-point or thermal term, and no vibrations were calculated. The free atom is in each method's lowest state, which needn't be the real atom's.", "search": "Each layer has one atom in the face's smallest cell. It was relaxed from each deep hollow of the best stack so far. Each method then relaxed the best again from a shifted start with no symmetry, while the other places may be saddles. The buried layer began as the first, with its atom and the substrate's top one swapped. The face's smallest cell allows nothing with a longer period, such as a slightly denser or looser layer, a dislocation, a ripple, or an alloy or antiferromagnetic order within a layer, any of which could lie lower. The clean face is unreconstructed too, which favours wetting where the real one reconstructs.", "definitions": "A layer's energy is the best stack's with it less the best without it, for each atom, over the unstrained bulk metal. If the first is negative, a whole layer is lower than large islands on this bare surface, so the metal wets it in equilibrium. If it's positive, this pseudomorphic layer alone doesn't wet.", "known_errors": "This method missed our own mark against measurements. In r²SCAN+rVV10 the first layer's sign gave the observed growth in 29 of 35 pairs, and wrongly said 'wets' in 1 and 'does not wet' in 5, while guessing that metals alone are wetted gets 29. Most of the latter misses are cobalt's. Real growth needn't be in equilibrium, and no nitride or carbide was among those pairs. On twelve of their own faces, metals' layers, which should be zero, were within 0.04 eV of it (about 1% of their cohesive energies). The smallest cell can hold a layer that isn't stable. Growing a stack layer by layer can miss a lower one. ", "doubts": ["Some of these results are doubtful; see the notes after them."], "layers'_energies_over_the_bulk_metal_eV": {"layer 1": {"r²SCAN+rVV10": -0.19, "PBEsol": -0.21, "rev-vdW-DF2": -0.32, "RPBE": -0.35}, "layer 2": {"r²SCAN+rVV10": 0.07, "PBEsol": 0.04, "rev-vdW-DF2": 0.0, "RPBE": 0.0}, "layer 3": {"r²SCAN+rVV10": 0.07, "PBEsol": 0.05, "rev-vdW-DF2": 0.01, "RPBE": 0.0}}, "agreement_on_the_sign": {"layer 1": "all 4 methods agree", "layer 2": "too close to tell, as a value is within 0.04 eV of zero", "layer 3": "too close to tell, as a value is within 0.04 eV of zero"}, "first_layer's_change_of_the_surface_energy_J_per_m2": {"r²SCAN+rVV10": -0.34, "PBEsol": -0.38, "rev-vdW-DF2": -0.57, "RPBE": -0.61}, "first_layer's_binding_against_free_atoms_eV": {"r²SCAN+rVV10": 1.88, "PBEsol": 1.79, "rev-vdW-DF2": 1.42, "RPBE": 1.09}, "first_layer_buried_under_the_substrate's_top_layer_over_lying_on_it_eV": {"r²SCAN+rVV10": 0.19, "PBEsol": 0.27, "rev-vdW-DF2": 0.34, "RPBE": 0.36}, "free_atom's_unpaired_electrons": {"r²SCAN+rVV10": 0.0, "PBEsol": 0.0, "rev-vdW-DF2": 0.0, "RPBE": 0.0}, "bulk_metal_cohesive_energy_eV": {"r²SCAN+rVV10": 1.69, "PBEsol": 1.58, "rev-vdW-DF2": 1.1, "RPBE": 0.74}, "in_r²SCAN+rVV10": {"surface_cell_ang": [[3.234, 0.0], [1.617, 2.8]], "bulk_metal": "hcp, with a = 2.594 Å and c = 4.880 Å", "principal_strains_of_the_layers_percent": {"against its own hcp (0001)": [24.6, 24.6], "against fcc (111) at the same volume per atom": [18.9, 18.9]}, "clean_slab": {"work_function_eV": 4.08}, "with 1 layer": {"neighbours_beneath_from_the_first_layer_up": ["3 Zr at 2.86 Å, and straight above Zr at a depth of 4.72 Å"], "top_layer's_other_places_over_this_one_eV": {"3 Zr at 2.86 Å": 0.01}, "Hirshfeld_moments_from_the_first_layer_up_muB": [0.16], "work_function_eV": 3.76, "atoms_ang": ["Zr 0.000 0.000 2.000", "Zr 3.234 1.867 4.569", "Zr 0.003 -0.002 7.171", "Zr 3.238 1.864 9.742", "Zr 0.006 -0.004 12.300", "Zr 3.241 1.862 14.881", "Zr 0.007 -0.005 17.443", "Zr 3.241 1.863 19.998", "Zn 4.857 2.796 22.164"]}, "with 2 layers": {"neighbours_beneath_from_the_first_layer_up": ["3 Zr at 2.91 Å, and straight above Zr at a depth of 4.77 Å", "3 Zn at 2.54 Å, and straight above Zr at a depth of 3.95 Å"], "top_layer's_other_places_over_this_one_eV": {"3 Zn at 2.54 Å": 0.01}, "Hirshfeld_moments_from_the_first_layer_up_muB": [0.0, 0.0], "work_function_eV": 3.66, "atoms_ang": ["Zr 0.000 0.000 2.000", "Zr 3.234 1.867 4.569", "Zr -0.001 0.001 7.170", "Zr 3.232 1.869 9.744", "Zr 0.000 0.002 12.297", "Zr 3.234 1.870 14.885", "Zr 0.001 0.003 17.445", "Zr 3.234 1.870 19.982", "Zn 4.851 2.803 22.211", "Zn 8.085 4.670 23.928"]}, "with 3 layers": {"neighbours_beneath_from_the_first_layer_up": ["3 Zr at 2.91 Å, and straight above Zr at a depth of 4.75 Å", "3 Zn at 2.59 Å, and straight above Zr at a depth of 4.02 Å", "3 Zn at 2.54 Å, and straight above Zn at a depth of 3.51 Å"], "top_layer's_other_places_over_this_one_eV": {"1 Zn at 2.55 Å and 2 Zn at 2.56 Å": 0.03}, "Hirshfeld_moments_from_the_first_layer_up_muB": [0.0, 0.0, 0.0], "work_function_eV": 3.9, "atoms_ang": ["Zr 0.000 0.000 2.000", "Zr 3.234 1.867 4.569", "Zr 0.005 -0.002 7.168", "Zr 3.243 1.864 9.743", "Zr 0.012 -0.004 12.296", "Zr 3.248 1.862 14.875", "Zr 0.015 -0.005 17.457", "Zr 3.249 1.862 19.979", "Zn 4.865 2.796 22.211", "Zn 8.099 4.662 24.002", "Zn 9.716 5.596 25.726"]}, "with the buried layer": {"top_atoms_ang": ["Zr 3.232 1.868 14.889", "Zr -0.002 0.001 17.404", "Zn 3.231 1.868 19.578", "Zr 6.465 3.735 21.710"]}}, "notes_on_the_results": {"doubts": ["The clean slab is magnetic in r²SCAN+rVV10 and RPBE, which may be an artefact, and the energies there include whatever of that magnetism the metal quenches."]}, "run_times": ["r²SCAN+rVV10 relaxation of a bulk metal in the DFT code, 2 runs (2 atoms): 10 to 15 s each on 8 vCPUs (AMD EPYC).", "r²SCAN+rVV10 relaxation of a clean slab (8 atoms): 281 s on 16 vCPUs (AMD EPYC).", "r²SCAN+rVV10 relaxation of whole layers, with the search for lower states, in the DFT code, 9 runs (9 to 11 atoms): 771 to 1,221 s each on 8 vCPUs (AMD EPYC).", "r²SCAN+rVV10 relaxation of whole layers from a shifted start, with no symmetry, in the DFT code, 4 runs (9 to 11 atoms): 197 to 350 s each on 8 vCPUs (AMD EPYC).", "PBEsol relaxation of a bulk metal in the DFT code, 2 runs (2 atoms): 8 to 10 s each on 8 vCPUs (AMD EPYC).", "PBEsol relaxation of a clean slab (8 atoms): 15 s on 16 vCPUs (AMD EPYC).", "PBEsol relaxation of whole layers, with the search for lower states, in the DFT code, 4 runs (9 to 11 atoms): 180 to 349 s each on 8 vCPUs (AMD EPYC).", "PBEsol relaxation of whole layers from a shifted start, with no symmetry, in the DFT code, 4 runs (9 to 11 atoms): 75 to 133 s each on 8 vCPUs (AMD EPYC).", "rev-vdW-DF2 relaxation of a bulk metal in the DFT code, 2 runs (2 atoms): 12 to 14 s each on 8 vCPUs (AMD EPYC).", "rev-vdW-DF2 relaxation of a clean slab (8 atoms): 19 s on 16 vCPUs (AMD EPYC).", "rev-vdW-DF2 relaxation of whole layers, with the search for lower states, in the DFT code, 4 runs (9 to 11 atoms): 213 to 377 s each on 8 vCPUs (AMD EPYC).", "rev-vdW-DF2 relaxation of whole layers from a shifted start, with no symmetry, in the DFT code, 4 runs (9 to 11 atoms): 63 to 184 s each on 8 vCPUs (AMD EPYC).", "RPBE relaxation of a bulk metal in the DFT code, 2 runs (2 atoms): 8 to 9 s each on 8 vCPUs (AMD EPYC).", "RPBE relaxation of a clean slab (8 atoms): 21 s on 16 vCPUs (AMD EPYC).", "RPBE relaxation of whole layers, with the search for lower states, in the DFT code, 4 runs (9 to 11 atoms): 333 to 484 s each on 8 vCPUs (AMD EPYC).", "RPBE relaxation of whole layers from a shifted start, with no symmetry, in the DFT code, 4 runs (9 to 11 atoms): 172 to 280 s each on 8 vCPUs (AMD EPYC).", "r²SCAN+rVV10 single point of a clean slab, with the search for lower states, in the DFT code (8 atoms): 159 s on 16 vCPUs (AMD EPYC).", "r²SCAN+rVV10 states of a free atom in the DFT code (1 atoms): 23 s on 8 vCPUs (AMD EPYC).", "PBEsol single point of a clean slab, with the search for lower states, in the DFT code (8 atoms): 40 s on 16 vCPUs (AMD EPYC).", "PBEsol states of a free atom in the DFT code (1 atoms): 11 s on 8 vCPUs (AMD EPYC).", "rev-vdW-DF2 single point of a clean slab, with the search for lower states, in the DFT code (8 atoms): 49 s on 16 vCPUs (AMD EPYC).", "rev-vdW-DF2 states of a free atom in the DFT code (1 atoms): 14 s on 8 vCPUs (AMD EPYC).", "RPBE single point of a clean slab, with the search for lower states, in the DFT code (8 atoms): 95 s on 16 vCPUs (AMD EPYC).", "RPBE states of a free atom in the DFT code (1 atoms): 7 s on 8 vCPUs (AMD EPYC)."]}